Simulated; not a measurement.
{"material": "amorphous La₄₀Si₃₅Al₂₅ oxide", "family": "silicate, aluminate and oxynitride glasses", "design": {"Al": 25, "Mg": 0, "Sr": 0, "La": 40, "Y": 0, "Sc": 0, "Ta": 0, "Ti": 0, "nitrogen": 0}, "nominal_atomic_percent": {"La": 14.95, "Si": 13.08, "Al": 9.35, "O": 62.62}, "method": "One small cell of this glass, which a learned potential quenched from the melt. r²SCAN in the DFT code relaxed the atoms without spin, in a cell whose volume the potential had set, and HSE06 was run on the result. A gap lies between a cell's highest filled and lowest empty levels at Γ, so tail and defect states count. The formation energy is from the elements' crystals and O₂ and N₂ molecules, with no correction. The quench is many orders of magnitude faster than any real melt's, and the glass has no hydrogen or pores, so a deposited film may be denser or lighter. This composition may crystallise or unmix when it is really melted.", "check_against_measurements": "None of these values has been checked against measurements.", "atoms_in_the_cell": {"Al": 7, "La": 13, "O": 52, "Si": 11}, "shows_crystalline_order": false, "formation_energy_ev_per_atom": -3.347, "r2scan_gap_ev": 4.245, "hse06_gap_ev": 5.403, "relaxation": {"converged": true, "steps": 7, "energy_change_ev": -0.126, "largest_force_left_ev_per_angstrom": 0.035}, "structure_from_the_learned_potential": {"cubic_cell_side_angstrom": 10.65, "positions_angstrom": {"Al": [[7.635, 10.518, 2.129], [5.823, 6.135, 10.415], [10.062, 10.274, 0.795], [3.416, 3.521, 1.804], [8.685, 1.509, 10.039], [2.733, 5.533, 10.409], [2.948, 10.165, 4.637]], "La": [[10.269, 9.493, 4.483], [10.153, 3.024, 1.814], [6.307, 9.143, 4.872], [6.21, 4.533, 3.255], [1.446, 2.775, 8.886], [2.506, 6.642, 3.833], [2.453, 8.962, 7.935], [9.106, 8.417, 8.336], [1.38, 2.611, 5.036], [8.489, 4.58, 8.787], [4.703, 5.31, 7.081], [4.58, 9.058, 1.203], [8.54, 7.294, 1.285]], "O": [[4.904, 9.942, 9.032], [1.36, 6.356, 0.433], [6.701, 5.823, 1.271], [6.078, 5.184, 8.946], [2.298, 8.189, 2.084], [6.225, 0.519, 1.172], [2.605, 3.853, 0.267], [9.244, 10.4, 9.834], [6.887, 8.936, 7.498], [3.086, 3.068, 6.814], [4.55, 7.736, 7.668], [7.974, 3.002, 3.267], [8.344, 8.026, 5.117], [0.813, 0.715, 1.075], [8.271, 6.262, 7.123], [2.156, 2.435, 2.523], [7.663, 0.417, 3.883], [9.393, 10.346, 6.611], [1.71, 0.128, 3.534], [0.113, 8.648, 0.418], [3.463, 0.317, 1.525], [2.609, 8.615, 10.207], [0.559, 4.498, 3.96], [10.007, 2.867, 10.157], [5.27, 3.366, 5.493], [0.118, 7.101, 3.893], [0.356, 4.616, 7.673], [4.184, 6.3, 0.27], [5.125, 2.972, 1.569], [4.776, 1.771, 9.941], [0.725, 7.318, 7.83], [8.428, 2.083, 5.812], [6.152, 7.886, 9.918], [1.808, 9.399, 5.729], [8.552, 1.821, 8.274], [10.09, 1.57, 3.908], [8.847, 1.052, 1.233], [9.54, 5.387, 2.199], [9.212, 9.503, 2.23], [3.644, 1.105, 5.131], [6.305, 6.327, 5.229], [0.226, 1.838, 6.948], [7.23, 2.553, 10.454], [2.777, 0.709, 8.544], [4.115, 8.939, 4.182], [8.722, 5.46, 4.629], [3.697, 4.784, 3.023], [2.351, 5.966, 6.174], [6.666, 8.96, 2.472], [2.591, 5.443, 8.637], [8.794, 6.594, 9.82], [5.072, 1.334, 7.325]], "Si": [[1.395, 5.851, 7.522], [10.077, 5.64, 3.716], [2.073, 0.823, 2.093], [8.491, 1.811, 4.22], [1.569, 7.957, 0.634], [9.323, 1.293, 6.962], [7.91, 6.518, 5.589], [4.382, 0.826, 8.718], [4.335, 2.216, 6.142], [5.88, 1.969, 0.492], [5.691, 8.571, 8.494]]}}, "structure_relaxed_by_dft": {"cubic_cell_side_angstrom": 10.65, "positions_angstrom": {"Al": [[7.639, 10.532, 2.133], [5.814, 6.143, 10.436], [10.068, 10.266, 0.804], [3.419, 3.521, 1.812], [8.699, 1.488, 10.033], [2.724, 5.545, 10.449], [2.949, 10.16, 4.638]], "La": [[10.3, 9.5, 4.474], [10.174, 2.98, 1.796], [6.332, 9.185, 4.874], [6.228, 4.546, 3.227], [1.476, 2.807, 8.877], [2.489, 6.642, 3.825], [2.437, 8.959, 7.958], [9.044, 8.371, 8.251], [1.359, 2.638, 5.093], [8.435, 4.541, 8.805], [4.686, 5.32, 7.096], [4.588, 9.081, 1.215], [8.638, 7.282, 1.269]], "O": [[4.875, 9.943, 9.027], [1.373, 6.354, 0.529], [6.726, 5.851, 1.28], [6.037, 5.171, 8.967], [2.343, 8.212, 2.104], [6.251, 0.529, 1.131], [2.588, 3.85, 0.284], [9.262, 10.365, 9.83], [6.837, 8.933, 7.495], [3.112, 3.084, 6.829], [4.511, 7.725, 7.71], [8.012, 3.002, 3.263], [8.388, 8.029, 5.22], [0.813, 0.718, 1.096], [8.197, 6.167, 7.1], [2.16, 2.435, 2.543], [7.648, 0.443, 3.884], [9.381, 10.354, 6.594], [1.714, 0.097, 3.518], [0.125, 8.629, 0.486], [3.47, 0.357, 1.521], [2.604, 8.578, 10.221], [0.566, 4.528, 3.998], [10.03, 2.845, 10.125], [5.289, 3.351, 5.488], [0.084, 7.1, 3.797], [0.377, 4.596, 7.57], [4.183, 6.286, 0.312], [5.129, 2.979, 1.546], [4.814, 1.796, 9.901], [0.691, 7.31, 7.823], [8.425, 2.109, 5.815], [6.143, 7.891, 9.922], [1.796, 9.372, 5.701], [8.518, 1.787, 8.278], [10.089, 1.533, 3.928], [8.852, 1.051, 1.214], [9.551, 5.312, 2.172], [9.203, 9.519, 2.238], [3.614, 1.115, 5.152], [6.294, 6.373, 5.172], [0.212, 1.826, 6.961], [7.259, 2.594, 10.466], [2.787, 0.736, 8.53], [4.145, 8.969, 4.183], [8.69, 5.487, 4.573], [3.717, 4.795, 3.018], [2.377, 6.013, 6.197], [6.658, 8.989, 2.495], [2.549, 5.444, 8.672], [8.803, 6.582, 9.776], [5.091, 1.312, 7.3]], "Si": [[1.389, 5.858, 7.518], [10.063, 5.623, 3.681], [2.079, 0.828, 2.097], [8.495, 1.813, 4.23], [1.583, 7.956, 0.671], [9.301, 1.291, 6.966], [7.89, 6.514, 5.573], [4.391, 0.828, 8.699], [4.344, 2.217, 6.142], [5.9, 1.983, 0.471], [5.658, 8.566, 8.51]]}}, "run_times": ["a learned potential's quench at 7 K/ps in LAMMPS, 4 melts to a run, 4 runs (399 to 401 atoms): 2,427 to 2,441 s each on 4 vCPUs (AMD EPYC).", "a learned potential's quench of 6 small cells in LAMMPS (80 atoms): 325 s on 4 vCPUs (AMD EPYC).", "r²SCAN relaxation, 6 runs (80 to 83 atoms): 34 to 70 s each on 16 vCPUs (AMD EPYC, Intel Xeon).", "r²SCAN single point, 6 runs (80 to 83 atoms): 8 to 20 s each on 16 vCPUs (Intel Xeon).", "HSE06 single point, 6 runs (80 to 83 atoms): 17 to 44 s each on 16 vCPUs (Intel Xeon)."]}